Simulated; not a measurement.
{"subject": "Diffusion of Al along the Σ11 (113)[1-10] symmetric tilt boundary of Ir (fcc)", "series": ["Solutes and the host's own atoms diffusing along the Σ11 (113)[1-10] symmetric tilt boundary of Ir (fcc), in which the moving element changes", "Diffusion of Al along grain boundaries of Ir (fcc), in which the boundary changes", "Diffusion of Al along the Σ11 (113)[1-10] symmetric tilt boundary of metals, in which the host changes"], "method": "Plane-wave PAW r²SCAN, at a cutoff of 570 eV, with no spin–orbit coupling, zero-point energy, tunnelling or entropy. The periodic cell has 154 sites and one defect, 9.0 Å from its images. Its size is fixed, as are the atoms at its second boundary, 12.9 Å away. The perfect crystal's cell has 108 sites, and meshes that are about as dense. A learned potential proposed the defect's forms and the hops between them, some of several atoms at once, within about 4.5 Å of the boundary. An optimiser of ours then relaxed on r²SCAN's forces the forms that might be lowest, and the forms and saddles of the lowest routes, aiming at 0.03 eV/Å, on 4 k-points and with a Gaussian smearing of 0.25 eV. Those runs had no spin. It passed by those of the host's hops that the potential, corrected by the case's DFT results, put about 0.3 eV or more under their route's top. Hops in which atoms pass from site to site in a ring round the cell were left out. Each relaxed hop was traced from end to end, in steps that move no atom by more than about 1 Å, so a short one may have no points but its ends and its top. No frequencies were calculated. Each energy is a single point on 28 k-points, with a search for lower electronic states, extrapolated from a smearing of 0.15 eV. There the program solves a few k-points and interpolates to the rest, and the search's trials take a coarser mesh. The other methods are such single points on r²SCAN's deciding structures, on 28 k-points, scaled to their own volume of Ir: PBEsol (330 eV, lengths × 0.9959) and RPBE (330 eV, lengths × 1.011). Lengths, charges and moments are r²SCAN's. A route is a chain of hops that carries Al on without end, at least partly along the named direction, and its migration barrier is its highest point over that defect's lowest form. A guest and its vacancy or extra atom travel together, within about half the cell's width, so routes on which they part are left out. Each activation energy counts from the lowest state in its own cell, so where the boundary binds the mover it can have a higher one than the crystal and still carry more. An activation energy adds the cost of forming that defect from the lowest state of Al in the same cell, with the host's atoms taken from or given to the perfect crystal.", "known_errors": "In random cases without a gap, a second search, twice as hard and on another potential, changed the easiest direction's value by 0.03 eV on average (2% of the mean value), and by over 0.1 eV in 4 of 32, and the other direction's by 0.02 eV on average (1% of the mean value), and by over 0.1 eV in 3 of 32. In tests, mostly of metals' grain boundaries, a new search in a cell of about twice the area changed the easiest direction's value by 0.15 eV on average (8% of the mean value), and by over 0.1 eV in 7 of 12, and the other direction's by 0.13 eV on average (6% of the mean value), and by over 0.1 eV in 3 of 11. One ordered boundary or interface at 0 K isn't a real one, which is more disordered and has many routes.", "lab_check": "This sort missed its lab check, of activation energies in metals. Differences between guests in one metal were off by 0.41 eV, or 148% of their measured size. Differences between metals' self-diffusion were off by 0.50 eV, or 54% of their measured size. Most guests' measurements are of the triple product, which includes segregation, and were compared with the route's top over the guest in the perfect crystal. The median of three of our higher-energy boundaries stood for a polycrystal. Each was taken in its easiest direction, though a real polycrystal needs the harder ones too.", "clean_boundary": {"method": "r²SCAN", "crystal": "fcc", "sigma": 11, "disorientation_deg": 50.48, "energy_J_m2": 0.605, "excess_volume_A": 0.13, "work_of_separation_J_m2": 5.66, "roomiest_hole_radius_A": 2.08, "roomiest_hole_radius_in_the_bulk_A": 1.92, "repeat_in_coincidence_cells": 1, "found_by": "A search of 2,755 trials on interatomic potentials, ranked by the learned PET-MAD, varied the grains' slide, the boundary's number of atoms and its repeat, at the crystal's composition. r²SCAN relaxed the lowest candidates, and this is the lowest of those that ended soundly, or the simplest that ties with it."}, "in_the_perfect_crystal": [{"defect": "Al on a site", "searched": {"PET-MAD": {"starts": 5, "forms": 1}, "r²SCAN": {"forms": 1}}, "forms": [{"form": "A", "Al": {"neighbours_A": {"Ir": [2.71, 2.71, 2.71, 2.71, 2.71, 2.71, 2.71, 2.71, 2.71, 2.71, 2.71, 2.71]}, "next_atom_beyond_those_A": 3.83, "Voronoi_volume_A3": 14.1, "from_the_nearest_Ir_site_A": 0.0, "Bader_charge_e": 2.32}, "over_the_lowest_form_eV": {"r²SCAN": 0.0}}], "lowest_form_over_the_lowest_state_of_Al_here_eV": {"r²SCAN": 0.0, "PBEsol": 0.0, "RPBE": 0.0}}, {"defect": "Al in place of Ir, with one Ir vacancy", "searched": {"PET-MAD": {"starts": 20, "forms": 4, "paths": 6}, "r²SCAN": {"forms": 3, "paths": 2}}, "forms": [{"form": "A", "Al": {"neighbours_A": {"Ir": [2.69, 2.69, 2.69, 2.69, 2.71, 2.71, 2.71, 2.73, 2.73, 2.73, 2.73, 2.78]}, "next_atom_beyond_those_A": 3.79, "Voronoi_volume_A3": 14.2, "from_the_nearest_Ir_site_A": 0.05, "Bader_charge_e": 2.32}, "emptiest_Ir_site_before_it_was_emptied": {"neighbours_A": {"Ir": [2.72, 2.72, 2.72, 2.72, 2.72, 2.72, 2.72, 2.72, 2.72, 2.72, 2.72, 2.72]}, "next_atom_beyond_those_A": 3.84, "Voronoi_volume_A3": 14.2}, "nearest_atom_to_that_site_now_A": 2.67, "Al_to_that_A": 5.38, "over_the_lowest_form_eV": {"r²SCAN": 0.0}}, {"form": "B", "Al": {"neighbours_A": {"Ir": [2.65, 2.65, 2.65, 2.65, 2.69, 2.7, 2.77, 2.77, 2.77, 2.77, 2.81]}, "next_atom_beyond_those_A": 3.72, "Voronoi_volume_A3": 15.4, "from_the_nearest_Ir_site_A": 0.12, "Bader_charge_e": 2.27}, "emptiest_Ir_site_before_it_was_emptied": {"neighbours_A": {"Ir": [2.72, 2.72, 2.72, 2.72, 2.72, 2.72, 2.72, 2.72, 2.72, 2.72, 2.72, 2.72]}, "next_atom_beyond_those_A": 3.84, "Voronoi_volume_A3": 14.2}, "nearest_atom_to_that_site_now_A": 2.6, "Al_to_that_A": 2.6, "over_the_lowest_form_eV": {"r²SCAN": 0.11}}], "lowest_form_over_the_lowest_state_of_Al_here_eV": {"r²SCAN": 1.61, "PBEsol": 1.85, "RPBE": 1.52}, "main_hops": [{"hop": 1, "between_forms": ["B", "B"], "atoms_that_move_A": [["Al", 2.48]], "Al_at_the_top": {"neighbours_A": {"Ir": [2.42, 2.42, 2.42, 2.42]}, "next_atom_beyond_those_A": 2.98, "Voronoi_volume_A3": 17.5, "Bader_charge_e": 2.24}, "top_over_its_two_ends_eV": {"r²SCAN": [0.69, 0.69]}, "top_over_the_lowest_form_eV": {"r²SCAN": 0.81}}, {"hop": 2, "between_forms": ["B", "B"], "atoms_that_move_A": [["Ir", 2.68]], "Ir_at_the_top": {"neighbours_A": {"Al": [2.41], "Ir": [2.46, 2.5, 2.58, 2.8, 2.8, 3.06, 3.07]}, "next_atom_beyond_those_A": 3.48, "Voronoi_volume_A3": 17.8, "Bader_charge_e": -0.36}, "top_over_its_two_ends_eV": {"r²SCAN": [2.39, 2.39]}, "top_over_the_lowest_form_eV": {"r²SCAN": 2.5}}], "lowest_route_in_any_direction": {"hops_in_a_repeat": 4, "repeat_A": 2.72, "highest_hop": 2, "migration_barrier_eV": {"r²SCAN": 2.5, "PBEsol": 2.6, "RPBE": 2.33}}}, {"defect": "Al as an interstitial, or on a site beside an interstitial Ir atom", "not_calculated": "The learned potential put this defect's forms, and any routes that it found, over 1 eV above another's."}], "at_the_boundary": [{"defect": "Al on a site", "searched": {"PET-MAD": {"starts": 20, "forms": 4}, "r²SCAN": {"forms": 4}}, "forms": [{"form": "A", "Al": {"height_A": 1.27, "neighbours_A": {"Ir": [2.52, 2.67, 2.67, 2.68, 2.69, 2.69, 2.73, 2.73, 2.74, 2.75, 2.79]}, "next_atom_beyond_those_A": 3.72, "Voronoi_volume_A3": 14.5, "from_the_nearest_Ir_site_A": 0.03, "Bader_charge_e": 2.29}, "over_the_lowest_form_eV": {"r²SCAN": 0.0}}], "lowest_form_over_the_lowest_state_of_Al_here_eV": {"r²SCAN": 0.0, "PBEsol": 0.0, "RPBE": 0.0}}, {"defect": "Al in place of Ir, with one Ir vacancy", "searched": {"PET-MAD": {"starts": 103, "forms": 79, "paths": 329}, "r²SCAN": {"forms": 16, "paths": 13, "further_tops_looked_at": 1}}, "forms": [{"form": "A", "Al": {"height_A": 1.29, "neighbours_A": {"Ir": [2.5, 2.61, 2.62, 2.65, 2.71, 2.73, 2.73, 2.77, 2.81, 2.83]}, "next_atom_beyond_those_A": 3.6, "Voronoi_volume_A3": 15.8, "from_the_nearest_Ir_site_A": 0.11, "Bader_charge_e": 2.26}, "emptiest_Ir_site_before_it_was_emptied": {"height_A": 1.29, "neighbours_A": {"Ir": [2.58, 2.67, 2.67, 2.67, 2.67, 2.68, 2.72, 2.72, 2.76, 2.76, 2.8]}, "next_atom_beyond_those_A": 3.75, "Voronoi_volume_A3": 14.6}, "nearest_atom_to_that_site_now_A": 2.49, "Al_to_that_A": 2.61, "over_the_lowest_form_eV": {"r²SCAN": 0.0}}, {"form": "B", "Al": {"height_A": 0.95, "neighbours_A": {"Ir": [2.63, 2.63, 2.65, 2.72, 2.72, 2.77, 2.77, 2.83, 2.95, 2.95]}, "next_atom_beyond_those_A": 3.51, "Voronoi_volume_A3": 17.3, "from_the_nearest_Ir_site_A": 0.35, "Bader_charge_e": 2.2}, "emptiest_Ir_site_before_it_was_emptied": {"height_A": 1.29, "neighbours_A": {"Ir": [2.58, 2.67, 2.67, 2.67, 2.67, 2.68, 2.72, 2.72, 2.76, 2.76, 2.8]}, "next_atom_beyond_those_A": 3.75, "Voronoi_volume_A3": 14.6}, "nearest_atom_to_that_site_now_A": 2.24, "Al_to_that_A": 2.24, "over_the_lowest_form_eV": {"r²SCAN": 0.03}}, {"form": "C", "Al": {"height_A": 1.2, "neighbours_A": {"Ir": [2.53, 2.67, 2.69, 2.7, 2.71, 2.72, 2.72, 2.73, 2.74, 2.75, 2.77]}, "next_atom_beyond_those_A": 3.67, "Voronoi_volume_A3": 14.6, "from_the_nearest_Ir_site_A": 0.09, "Bader_charge_e": 2.28}, "emptiest_Ir_site_before_it_was_emptied": {"height_A": 3.56, "neighbours_A": {"Ir": [2.67, 2.67, 2.7, 2.71, 2.71, 2.72, 2.72, 2.72, 2.72, 2.74, 2.74, 2.74]}, "next_atom_beyond_those_A": 3.83, "Voronoi_volume_A3": 14.1}, "nearest_atom_to_that_site_now_A": 2.59, "Al_to_that_A": 4.97, "over_the_lowest_form_eV": {"r²SCAN": 0.09}}, {"form": "D", "Al": {"height_A": 1.26, "neighbours_A": {"Ir": [2.52, 2.67, 2.67, 2.68, 2.68, 2.69, 2.73, 2.74, 2.74, 2.77, 2.79]}, "next_atom_beyond_those_A": 3.72, "Voronoi_volume_A3": 14.5, "from_the_nearest_Ir_site_A": 0.03, "Bader_charge_e": 2.28}, "emptiest_Ir_site_before_it_was_emptied": {"height_A": 1.29, "neighbours_A": {"Ir": [2.58, 2.67, 2.67, 2.67, 2.67, 2.68, 2.72, 2.72, 2.76, 2.76, 2.8]}, "next_atom_beyond_those_A": 3.75, "Voronoi_volume_A3": 14.6}, "nearest_atom_to_that_site_now_A": 2.5, "Al_to_that_A": 6.0, "over_the_lowest_form_eV": {"r²SCAN": 0.1}}, {"form": "E", "Al": {"height_A": 0.03, "neighbours_A": {"Ir": [2.67, 2.69, 2.69, 2.7, 2.74, 2.75, 2.76, 2.79, 2.79, 2.8, 2.81]}, "next_atom_beyond_those_A": 3.83, "Voronoi_volume_A3": 15.8, "from_the_nearest_Ir_site_A": 0.06, "Bader_charge_e": 2.23}, "emptiest_Ir_site_before_it_was_emptied": {"height_A": 1.29, "neighbours_A": {"Ir": [2.58, 2.67, 2.67, 2.67, 2.67, 2.68, 2.72, 2.72, 2.76, 2.76, 2.8]}, "next_atom_beyond_those_A": 3.75, "Voronoi_volume_A3": 14.6}, "nearest_atom_to_that_site_now_A": 2.51, "Al_to_that_A": 2.74, "over_the_lowest_form_eV": {"r²SCAN": 0.38}}, {"form": "F", "Al": {"height_A": 0.05, "neighbours_A": {"Ir": [2.66, 2.66, 2.7, 2.73, 2.73, 2.74, 2.74, 2.85, 2.85, 2.86, 2.86]}, "next_atom_beyond_those_A": 3.76, "Voronoi_volume_A3": 16.2, "from_the_nearest_Ir_site_A": 0.14, "Bader_charge_e": 2.2}, "emptiest_Ir_site_before_it_was_emptied": {"height_A": 1.29, "neighbours_A": {"Ir": [2.58, 2.67, 2.67, 2.67, 2.67, 2.68, 2.72, 2.72, 2.76, 2.76, 2.8]}, "next_atom_beyond_those_A": 3.75, "Voronoi_volume_A3": 14.6}, "nearest_atom_to_that_site_now_A": 2.52, "Al_to_that_A": 2.66, "over_the_lowest_form_eV": {"r²SCAN": 0.5}}, {"form": "G", "Al": {"height_A": 1.24, "neighbours_A": {"Ir": [2.52, 2.64, 2.65, 2.7, 2.7, 2.72, 2.72, 2.74, 2.79, 2.8]}, "next_atom_beyond_those_A": 3.69, "Voronoi_volume_A3": 16.1, "from_the_nearest_Ir_site_A": 0.09, "Bader_charge_e": 2.23}, "emptiest_Ir_site_before_it_was_emptied": {"height_A": 0.0, "neighbours_A": {"Ir": [2.72, 2.72, 2.74, 2.74, 2.74, 2.74, 2.76, 2.76, 2.76, 2.76, 2.8, 2.8]}, "next_atom_beyond_those_A": 3.9, "Voronoi_volume_A3": 15.0}, "nearest_atom_to_that_site_now_A": 2.7, "Al_to_that_A": 2.71, "over_the_lowest_form_eV": {"r²SCAN": 0.54}}, {"form": "H", "Al": {"height_A": 0.1, "neighbours_A": {"Ir": [2.64, 2.67, 2.67, 2.75, 2.76, 2.76, 2.79, 2.8, 2.81, 2.84, 2.91]}, "next_atom_beyond_those_A": 3.68, "Voronoi_volume_A3": 16.2, "from_the_nearest_Ir_site_A": 0.16, "Bader_charge_e": 2.2}, "emptiest_Ir_site_before_it_was_emptied": {"height_A": 2.34, "neighbours_A": {"Ir": [2.67, 2.67, 2.68, 2.72, 2.72, 2.74, 2.74, 2.74, 2.74, 2.74, 2.75, 2.75]}, "next_atom_beyond_those_A": 3.82, "Voronoi_volume_A3": 14.3}, "nearest_atom_to_that_site_now_A": 2.58, "Al_to_that_A": 2.61, "over_the_lowest_form_eV": {"r²SCAN": 0.61}}, {"form": "I", "Al": {"height_A": 1.25, "neighbours_A": {"Ir": [2.52, 2.66, 2.67, 2.68, 2.68, 2.7, 2.71, 2.72, 2.74, 2.76, 2.8]}, "next_atom_beyond_those_A": 3.73, "Voronoi_volume_A3": 14.4, "from_the_nearest_Ir_site_A": 0.06, "Bader_charge_e": 2.28}, "emptiest_Ir_site_before_it_was_emptied": {"height_A": 1.29, "neighbours_A": {"Ir": [2.58, 2.67, 2.67, 2.67, 2.67, 2.68, 2.72, 2.72, 2.76, 2.76, 2.8]}, "next_atom_beyond_those_A": 3.75, "Voronoi_volume_A3": 14.6}, "nearest_atom_to_that_site_now_A": 1.44, "Al_to_that_A": 3.71, "host_atoms_well_off_their_sites": 1, "over_the_lowest_form_eV": {"r²SCAN": 1.19}}], "lowest_form_over_the_lowest_state_of_Al_here_eV": {"r²SCAN": 1.34, "PBEsol": 1.53, "RPBE": 1.26}, "main_hops": [{"hop": 1, "between_forms": ["A", "A"], "atoms_that_move_A": [["Al", 2.5]], "Al_at_the_top": {"height_A": 1.07, "neighbours_A": {"Ir": [2.44, 2.46, 2.5, 2.54, 2.8, 2.82, 2.91]}, "next_atom_beyond_those_A": 3.13, "Voronoi_volume_A3": 17.1, "Bader_charge_e": 2.22}, "top_over_its_two_ends_eV": {"r²SCAN": [0.26, 0.26]}, "top_over_the_lowest_form_eV": {"r²SCAN": 0.26}}, {"hop": 2, "between_forms": ["F", "G"], "atoms_that_move_A": [["Al", 2.57]], "Al_at_the_top": {"height_A": 0.67, "neighbours_A": {"Ir": [2.33, 2.43, 2.44]}, "next_atom_beyond_those_A": 2.92, "Voronoi_volume_A3": 18.7, "Bader_charge_e": 2.16}, "top_over_its_two_ends_eV": {"r²SCAN": [0.61, 0.58]}, "top_over_the_lowest_form_eV": {"r²SCAN": 1.12}}, {"hop": 3, "between_forms": ["D", "one that isn't listed"], "atoms_that_move_A": [["Ir", 2.41]], "Ir_at_the_top": {"height_A": 0.0, "neighbours_A": {"Ir": [2.5, 2.57, 2.57, 2.86, 2.86, 2.9, 2.95]}, "next_atom_beyond_those_A": 3.33, "Voronoi_volume_A3": 18.6, "Bader_charge_e": 0.11}, "top_over_the_lowest_form_eV": {"r²SCAN": 1.26}}, {"hop": 4, "between_forms": ["B", "one that isn't listed"], "atoms_that_move_A": [["Ir", 2.67]], "Ir_at_the_top": {"height_A": 1.04, "neighbours_A": {"Ir": [2.47, 2.52, 2.57, 2.6, 2.67], "Al": [2.67]}, "next_atom_beyond_those_A": 2.94, "Voronoi_volume_A3": 17.0, "Bader_charge_e": -0.19}, "top_over_the_lowest_form_eV": {"r²SCAN": 1.27}}, {"hop": 5, "between_forms": ["one that isn't listed", "I"], "atoms_that_move_A": [["Ir", 1.39]], "Ir_at_the_top": {"height_A": 1.04, "neighbours_A": {"Ir": [2.48, 2.54, 2.57, 2.59, 2.69, 2.73, 2.92, 3.04]}, "next_atom_beyond_those_A": 3.29, "Voronoi_volume_A3": 17.3, "Bader_charge_e": 0.06}, "top_over_the_lowest_form_eV": {"r²SCAN": 1.28}}, {"hop": 6, "between_forms": ["I", "D"], "atoms_that_move_A": [["Ir", 1.42]], "Ir_at_the_top": {"height_A": 1.04, "neighbours_A": {"Ir": [2.48, 2.54, 2.56, 2.6, 2.69, 2.74, 2.92, 3.04]}, "next_atom_beyond_those_A": 3.29, "Voronoi_volume_A3": 17.3, "Bader_charge_e": 0.06}, "top_over_its_two_ends_eV": {"r²SCAN": [0.1, 1.19]}, "top_over_the_lowest_form_eV": {"r²SCAN": 1.3}}, {"hop": 7, "between_forms": ["F", "H"], "atoms_that_move_A": [["Ir", 2.62]], "Ir_at_the_top": {"height_A": 1.44, "neighbours_A": {"Al": [2.35], "Ir": [2.47, 2.49, 2.68, 2.75, 2.82]}, "next_atom_beyond_those_A": 3.21, "Voronoi_volume_A3": 17.8, "Bader_charge_e": -0.45}, "top_over_its_two_ends_eV": {"r²SCAN": [1.94, 1.84]}, "top_over_the_lowest_form_eV": {"r²SCAN": 2.45}}, {"hop": 8, "between_forms": ["E", "H"], "atoms_that_move_A": [["Ir", 2.65]], "Ir_at_the_top": {"height_A": 1.62, "neighbours_A": {"Al": [2.38], "Ir": [2.49, 2.56, 2.7, 2.74, 2.83]}, "next_atom_beyond_those_A": 3.07, "Voronoi_volume_A3": 17.6, "Bader_charge_e": -0.46}, "top_over_its_two_ends_eV": {"r²SCAN": [2.09, 1.86]}, "top_over_the_lowest_form_eV": {"r²SCAN": 2.47}}], "lowest_route_along_[1-10]": {"hops_in_a_repeat": 13, "repeat_A": {"[1-10]": 2.72, "[33-2]": 0.0}, "highest_hop": 6, "migration_barrier_eV": {"r²SCAN": 1.3, "PBEsol": 1.36, "RPBE": 1.21}}, "lowest_route_along_[33-2]": {"hops_in_a_repeat": 10, "repeat_A": {"[1-10]": 1.36, "[33-2]": 4.51}, "highest_hop": 8, "migration_barrier_eV": {"r²SCAN": 2.47, "PBEsol": 2.58, "RPBE": 2.29}}}, {"defect": "Al as an interstitial, or on a site beside an interstitial Ir atom", "not_calculated": "The learned potential put this defect's forms, and any routes that it found, over 1 eV above another's."}], "result": {"in the perfect crystal": {"carried_in_r²SCAN_by": "Al in place of Ir, with one Ir vacancy", "activation_energy_eV": {"r²SCAN": 4.11, "PBEsol": 4.45, "RPBE": 3.85}}, "along [1-10]": {"carried_in_r²SCAN_by": "Al in place of Ir, with one Ir vacancy", "activation_energy_eV": {"r²SCAN": 2.64, "PBEsol": 2.89, "RPBE": 2.46}}, "along [33-2]": {"carried_in_r²SCAN_by": "Al in place of Ir, with one Ir vacancy", "activation_energy_eV": {"r²SCAN": 3.81, "PBEsol": 4.11, "RPBE": 3.55}}, "segregation_energy_eV_negative_if_bound": {"r²SCAN": -0.21, "PBEsol": -0.23, "RPBE": -0.2}, "easiest_top_over_the_lowest_state_in_the_perfect_crystal_eV": {"r²SCAN": 2.43, "PBEsol": 2.66, "RPBE": 2.26}, "easiest_direction_less_the_perfect_crystal_eV": {"r²SCAN": -1.47, "PBEsol": -1.56, "RPBE": -1.39}, "agreement": "The methods agree on the sign. In r²SCAN, PBEsol and RPBE the activation energy is lower along the boundary. They span 0.17 eV, or 11% of the largest.", "with_the_segregation_energy_counted": {"about": "That difference plus the segregation energy is the change in the activation energy of the flux of Al, while it's dilute and in equilibrium with the perfect crystal. A strongly bound one soon fills its sites, and then gains less.", "easiest_direction_less_the_perfect_crystal_eV": {"r²SCAN": -1.68, "PBEsol": -1.79, "RPBE": -1.59}, "agreement": "The methods agree on the sign. In r²SCAN, PBEsol and RPBE that flux has a lower activation energy along the boundary. They span 0.20 eV, or 11% of the largest."}, "log10_rates": {"about": "The common logarithm of (kT/h) exp(−E/kT), per second, with that activation energy as E. The prefactor is assumed, and entropies and correlation are left out, so it may be off by a few powers of ten.", "at_100_C": {"easiest direction": {"r²SCAN": -22.8, "PBEsol": -26.1, "RPBE": -20.3, "spread": 5.8}, "perfect crystal": {"r²SCAN": -42.6, "PBEsol": -47.2, "RPBE": -39.1, "spread": 8.1}}, "at_400_C": {"easiest direction": {"r²SCAN": -6.6, "PBEsol": -8.5, "RPBE": -5.3, "spread": 3.2}, "perfect crystal": {"r²SCAN": -17.6, "PBEsol": -20.2, "RPBE": -15.7, "spread": 4.5}}}}, "structures": {"of": "Al in place of Ir, with one Ir vacancy, at the boundary, relaxed in r²SCAN", "cell_A": [[9.5158, -4.5086, 0.0], [0.0, 9.0173, 0.0], [0.0, 0.0, 25.7641]], "boundary_at_z_A": 12.88, "symbols": "Ir Ir Ir Ir Ir Ir Ir Ir Ir Ir Ir Ir Ir Ir Ir Ir Ir Ir Ir Ir Ir Ir Ir Ir Ir Ir Ir Ir Ir Ir Ir Ir Ir Ir Ir Ir Ir Ir Ir Ir Ir Ir Ir Ir Ir Ir Ir Ir Ir Ir Ir Ir Ir Ir Ir Ir Ir Ir Ir Ir Ir Ir Ir Ir Ir Ir Ir Ir Ir Ir Ir Ir Ir Ir Ir Ir Ir Ir Ir Ir Ir Ir Ir Ir Ir Ir Ir Ir Ir Ir Ir Ir Ir Ir Ir Ir Ir Ir Ir Ir Ir Ir Ir Ir Ir Ir Ir Ir Ir Ir Ir Ir Ir Ir Ir Ir Ir Ir Ir Ir Ir Ir Ir Ir Ir Ir Ir Ir Ir Ir Ir Ir Ir Ir Ir Ir Ir Ir Ir Ir Ir Ir Ir Ir Ir Ir Ir Ir Ir Ir Ir Ir Al", "lowest_form_A": [[0.68, 2.23, 0.0], [2.04, 0.2, 1.29], [2.04, 0.2, 24.47], [2.04, 6.74, 0.0], [3.4, 4.71, 1.29], [3.4, 4.71, 24.47], [3.4, 2.23, 0.0], [4.76, 0.2, 1.29], [4.76, 0.2, 24.47], [4.76, 6.74, 0.0], [6.12, 4.71, 1.29], [6.12, 4.71, 24.47], [6.12, 2.23, 0.0], [7.48, 0.2, 1.29], [7.48, 0.2, 24.47], [7.48, 6.74, 0.0], [8.84, 4.71, 1.29], [8.84, 4.71, 24.47], [8.84, 2.23, 0.0], [10.2, 0.2, 1.29], [10.2, 0.2, 24.47], [2.04, 2.67, 2.35], [0.68, 0.62, 3.56], [3.4, 3.07, 4.7], [2.04, 1.03, 5.87], [2.04, 3.49, 7.04], [0.69, 1.43, 8.2], [3.42, 3.91, 9.34], [2.07, 1.88, 10.56], [3.42, 2.27, 12.88], [2.06, 4.32, 14.1], [2.04, 1.84, 15.19], [3.41, 3.88, 16.41], [0.68, 1.43, 17.56], [2.05, 3.48, 18.72], [2.04, 1.02, 19.89], [3.4, 3.07, 21.06], [0.68, 0.62, 22.2], [2.04, 2.67, 23.42], [3.4, 7.18, 2.35], [2.04, 5.13, 3.56], [4.76, 7.58, 4.7], [3.4, 5.53, 5.88], [3.4, 7.99, 7.02], [2.04, 5.95, 8.22], [4.76, 8.42, 9.34], [3.41, 6.33, 10.54], [3.4, 8.82, 11.6], [4.76, 6.77, 12.88], [3.4, 8.8, 14.17], [3.4, 6.34, 15.19], [4.76, 8.39, 16.43], [2.04, 5.94, 17.56], [3.4, 7.99, 18.74], [3.4, 5.53, 19.89], [4.76, 7.58, 21.06], [2.04, 5.13, 22.2], [3.4, 7.18, 23.42], [4.76, 2.67, 2.35], [3.4, 0.62, 3.56], [6.11, 3.07, 4.71], [4.76, 1.03, 5.87], [4.76, 3.48, 7.02], [3.4, 1.46, 8.2], [6.1, 3.9, 9.36], [4.74, 1.89, 10.56], [6.11, 2.3, 12.86], [4.75, 4.31, 14.08], [4.76, 1.84, 15.19], [6.11, 3.89, 16.41], [3.4, 1.43, 17.56], [4.76, 3.48, 18.72], [4.76, 1.02, 19.89], [6.12, 3.07, 21.06], [3.4, 0.62, 22.2], [4.76, 2.67, 23.42], [6.12, 7.18, 2.35], [4.76, 5.13, 3.56], [7.48, 7.58, 4.71], [6.12, 5.54, 5.88], [6.12, 7.99, 7.02], [4.76, 5.96, 8.24], [7.47, 8.4, 9.34], [6.1, 6.33, 10.56], [6.1, 8.83, 11.6], [7.47, 6.77, 12.86], [6.12, 8.8, 14.16], [6.11, 6.34, 15.2], [7.48, 8.4, 16.42], [4.76, 5.94, 17.56], [6.12, 7.99, 18.74], [6.12, 5.53, 19.89], [7.48, 7.58, 21.06], [4.76, 5.13, 22.2], [6.12, 7.18, 23.42], [7.48, 2.67, 2.35], [6.12, 0.62, 3.56], [8.83, 3.07, 4.72], [7.47, 1.03, 5.87], [7.47, 3.48, 7.03], [6.11, 1.44, 8.2], [8.84, 3.9, 9.34], [7.45, 1.86, 10.55], [7.45, 4.31, 11.58], [8.84, 2.26, 12.87], [7.47, 4.3, 14.15], [7.48, 1.84, 15.21], [8.84, 3.89, 16.42], [6.12, 1.43, 17.57], [7.47, 3.48, 18.72], [7.48, 1.02, 19.89], [8.84, 3.07, 21.06], [6.12, 0.62, 22.2], [7.48, 2.67, 23.42], [8.84, 7.18, 2.35], [7.48, 5.13, 3.56], [10.2, 7.58, 4.71], [8.84, 5.54, 5.87], [8.83, 7.99, 7.02], [7.48, 5.94, 8.2], [10.2, 8.4, 9.33], [8.85, 6.36, 10.54], [8.83, 8.8, 11.58], [10.18, 6.8, 12.87], [8.84, 8.81, 14.16], [8.84, 6.34, 15.21], [10.2, 8.39, 16.42], [7.48, 5.94, 17.56], [8.84, 7.99, 18.73], [8.84, 5.53, 19.89], [10.2, 7.58, 21.06], [7.48, 5.13, 22.2], [8.84, 7.18, 23.42], [10.2, 2.67, 2.35], [8.84, 0.62, 3.56], [11.55, 3.07, 4.7], [10.2, 1.02, 5.88], [10.19, 3.48, 7.02], [8.83, 1.43, 8.21], [11.56, 3.88, 9.34], [10.19, 1.83, 10.56], [10.2, 4.32, 11.59], [11.57, 2.26, 12.88], [10.2, 4.3, 14.17], [10.2, 1.83, 15.2], [11.56, 3.88, 16.43], [8.84, 1.43, 17.56], [10.19, 3.48, 18.74], [10.2, 1.02, 19.89], [11.56, 3.07, 21.06], [8.84, 0.62, 22.2], [10.2, 2.67, 23.42], [2.15, 4.31, 11.6]], "top_of_the_easiest_route_A": [[0.68, 2.23, 0.0], [2.04, 0.2, 1.29], [2.04, 0.2, 24.47], [2.04, 6.74, 0.0], [3.4, 4.71, 1.29], [3.4, 4.71, 24.47], [3.4, 2.23, 0.0], [4.76, 0.2, 1.29], [4.76, 0.2, 24.47], [4.76, 6.74, 0.0], [6.12, 4.71, 1.29], [6.12, 4.71, 24.47], [6.12, 2.23, 0.0], [7.48, 0.2, 1.29], [7.48, 0.2, 24.47], [7.48, 6.74, 0.0], [8.84, 4.71, 1.29], [8.84, 4.71, 24.47], [8.84, 2.23, 0.0], [10.2, 0.2, 1.29], [10.2, 0.2, 24.47], [2.04, 2.66, 2.34], [0.67, 0.6, 3.56], [3.39, 3.06, 4.7], [2.03, 1.0, 5.88], [2.02, 3.45, 7.02], [0.66, 1.4, 8.2], [3.36, 3.85, 9.32], [2.02, 1.81, 10.55], [3.39, 2.26, 12.86], [2.05, 4.34, 14.14], [2.08, 1.88, 15.18], [3.43, 3.92, 16.41], [0.71, 1.45, 17.56], [2.06, 3.51, 18.73], [2.06, 1.04, 19.89], [3.42, 3.09, 21.06], [0.69, 0.63, 22.2], [2.04, 2.68, 23.42], [3.4, 7.17, 2.35], [2.03, 5.11, 3.56], [4.75, 7.56, 4.7], [3.39, 5.51, 5.88], [3.38, 7.96, 7.03], [2.02, 5.92, 8.22], [4.74, 8.37, 9.32], [3.38, 6.3, 10.56], [3.38, 8.77, 11.6], [4.77, 6.71, 12.91], [3.43, 8.84, 14.17], [3.41, 6.34, 15.21], [4.78, 8.45, 16.43], [2.04, 5.96, 17.56], [3.41, 8.02, 18.74], [3.41, 5.55, 19.89], [4.77, 7.59, 21.06], [2.04, 5.14, 22.2], [3.4, 7.18, 23.42], [4.76, 2.66, 2.35], [3.39, 0.61, 3.56], [6.1, 3.06, 4.71], [4.75, 1.0, 5.87], [4.76, 3.45, 7.03], [3.38, 1.41, 8.2], [6.09, 3.86, 9.36], [4.72, 1.8, 10.54], [4.72, 4.23, 11.62], [6.15, 2.15, 12.82], [4.8, 1.98, 15.16], [6.15, 3.94, 16.44], [3.42, 1.47, 17.55], [4.77, 3.51, 18.72], [4.77, 1.05, 19.9], [6.13, 3.08, 21.07], [3.4, 0.63, 22.2], [4.76, 2.68, 23.42], [6.12, 7.17, 2.35], [4.75, 5.12, 3.56], [7.47, 7.56, 4.71], [6.11, 5.51, 5.88], [6.1, 7.96, 7.02], [4.74, 5.91, 8.21], [7.46, 8.36, 9.34], [6.11, 6.3, 10.56], [6.08, 8.75, 11.59], [7.46, 6.75, 12.91], [6.14, 8.86, 14.17], [6.15, 6.45, 15.32], [7.5, 8.46, 16.44], [4.76, 5.98, 17.56], [6.13, 8.02, 18.75], [6.13, 5.55, 19.89], [7.49, 7.59, 21.06], [4.76, 5.14, 22.2], [6.12, 7.18, 23.42], [7.48, 2.67, 2.35], [6.11, 0.61, 3.56], [8.83, 3.05, 4.7], [7.47, 1.0, 5.88], [7.46, 3.46, 7.05], [6.1, 1.4, 8.2], [8.8, 3.87, 9.36], [7.48, 1.8, 10.56], [7.44, 4.26, 11.75], [8.86, 2.26, 12.89], [5.77, 4.44, 13.92], [7.48, 1.91, 15.2], [8.84, 3.93, 16.42], [6.13, 1.49, 17.58], [7.49, 3.51, 18.74], [7.48, 1.05, 19.9], [8.84, 3.09, 21.06], [6.12, 0.63, 22.2], [7.48, 2.68, 23.42], [8.84, 7.17, 2.35], [7.47, 5.12, 3.56], [10.19, 7.56, 4.7], [8.83, 5.51, 5.87], [8.81, 7.96, 7.02], [7.47, 5.9, 8.21], [10.18, 8.36, 9.34], [8.82, 6.31, 10.57], [8.81, 8.74, 11.6], [10.17, 6.77, 12.89], [8.85, 8.84, 14.17], [8.86, 6.36, 15.23], [10.2, 8.41, 16.43], [7.51, 5.99, 17.56], [8.86, 8.02, 18.74], [8.85, 5.55, 19.89], [10.22, 7.6, 21.05], [7.49, 5.14, 22.2], [8.84, 7.18, 23.42], [10.2, 2.66, 2.35], [8.83, 0.61, 3.56], [11.54, 3.05, 4.71], [10.19, 1.0, 5.88], [10.17, 3.45, 7.04], [8.83, 1.4, 8.2], [11.54, 3.84, 9.35], [10.18, 1.8, 10.56], [10.16, 4.26, 11.62], [11.57, 2.26, 12.91], [10.18, 4.32, 14.19], [10.19, 1.88, 15.22], [11.58, 3.91, 16.42], [8.85, 1.48, 17.57], [10.21, 3.51, 18.74], [10.2, 1.04, 19.9], [11.56, 3.09, 21.05], [8.84, 0.63, 22.2], [10.2, 2.68, 23.42], [2.03, 4.27, 11.63]]}, "run_times": ["search for forms and paths on the learned potential PET-MAD, 16 runs (107 to 154 atoms): 2 to 2,047 s each on 8 vCPUs (AMD EPYC, Intel Xeon).", "search for forms and paths on the learned potential PET-MAD, 2 runs (153 to 155 atoms): 1,326 to 2,136 s each on 16 vCPUs (AMD EPYC).", "force constants on the learned potential PET-MAD, from which DFT's optimiser starts, 19 runs (153 to 154 atoms): 42 to 159 s each on 8 vCPUs (AMD EPYC, Intel Xeon).", "r²SCAN relaxations of forms, paths and saddles in the DFT code, 18 runs (153 to 154 atoms): 16 to 51 s each on one H100.", "r²SCAN single point, with a search for lower electronic states, in the DFT code, 19 runs (108 to 154 atoms): 49 to 85 s each on one H100.", "PBEsol stresses of the perfect crystal, for its lattice, in the DFT code (1 atoms): 5 s on 16 vCPUs (AMD EPYC).", "PBEsol single point, with a search for lower electronic states, in the DFT code, 7 runs (153 to 154 atoms): 25 to 34 s each on one H100.", "RPBE stresses of the perfect crystal, for its lattice, in the DFT code (1 atoms): 5 s on 16 vCPUs (AMD EPYC).", "RPBE single point, with a search for lower electronic states, in the DFT code, 7 runs (153 to 154 atoms): 25 to 38 s each on one H100.", "r²SCAN relaxations of forms, paths and saddles in the DFT code, 2 runs (153 atoms): 797 to 952 s each on 16 vCPUs (Intel Xeon, Intel Xeon 6975P-C).", "r²SCAN single point, with a search for lower electronic states, in the DFT code, 2 runs (108 to 154 atoms): 49 to 67 s each on one H200.", "PBEsol single point, with a search for lower electronic states, in the DFT code (154 atoms): 23 s on one H200.", "RPBE single point, with a search for lower electronic states, in the DFT code (154 atoms): 34 s on one H200.", "r²SCAN relaxations of forms, paths and saddles in the DFT code, 5 runs (107 to 108 atoms): 408 to 703 s each on 8 vCPUs (AMD EPYC 9755).", "PBEsol single point, with a search for lower electronic states, in the DFT code, 4 runs (107 to 108 atoms): 197 to 226 s each on 8 vCPUs (AMD EPYC, AMD EPYC 9755).", "RPBE single point, with a search for lower electronic states, in the DFT code, 4 runs (107 to 108 atoms): 204 to 258 s each on 8 vCPUs (AMD EPYC, AMD EPYC 9755).", "r²SCAN single point, with a search for lower electronic states, in the DFT code, 4 runs (107 atoms): 439 to 710 s each on 16 vCPUs (AMD EPYC, AMD EPYC 9755, Intel Xeon, Intel Xeon 6975P-C)."]}